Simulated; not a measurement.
{"formula": "Ba3Sr2Ti5O15", "space_group": "C2/m", "property": "relaxed structure and ground state", "method": {"name": "RPBE", "program": "dft", "in_general": "The crystal is relaxed with density functional theory in a plane-wave PAW code, using RPBE, a GGA functional, with spin. DFT starts from a learned potential's guess (PET-MAD or PET-OMat) where that lies near the starting structure, and from the starting structure too where the guess goes far. A few collinear magnetic orders are tried wherever a moment survives, and the relaxation keeps the starting symmetry unless such an order lowers it. All this is at 0 K, for perfectly ordered crystals, without zero-point energy, spin–orbit coupling, a Hubbard U or long-range dispersion forces.", "caveats": ["The real crystal has Ba and Sr at random. This is an ordered model of it, in a supercell of five formula units, which isn't cubic."]}, "values": {"volume_Å3_per_atom": 13.02, "density_g_per_cm3": 5.44, "formation_energy_eV_per_atom": -2.906, "band_gap_eV": 1.78, "least_direct_gap_eV": 1.89, "magnetic_order": "none"}, "structure": {"cell": {"a": 17.056, "b": 5.69, "c": 6.97, "beta": 105.8}, "sites": [["Ba", "2a", 0, 0, 0], ["Ba", "4i", 0.4003, 0, 0.6014], ["Sr", "4i", 0.1995, 0, 0.8008], ["Ti", "2c", 0, 0, 0.5], ["Ti", "4i", 0.2011, 0, 0.3002], ["Ti", "4i", 0.3978, 0, 0.0993], ["O", "2b", 0, 0.5, 0], ["O", "4f", 0.25, 0.25, 0.5], ["O", "4i", 0.1006, 0, 0.399], ["O", "4i", 0.2995, 0, 0.1993], ["O", "8j", 0.0521, 0.2476, 0.6999], ["O", "8j", 0.1531, 0.2506, 0.0971]], "relaxed_in": "RPBE", "starting_structure": "a guess, made by putting Sr on some of the Ba sites of a supercell of BaTiO3", "before_relaxation": {"space_group": "C2/m", "cell": {"a": 16.793, "b": 5.598, "c": 6.856, "beta": 105.79}, "sites": [["Ba", "2a", 0, 0, 0], ["Ba", "4i", 0.4, 0, 0.6], ["Sr", "4i", 0.2, 0, 0.8], ["Ti", "2c", 0, 0, 0.5], ["Ti", "4i", 0.2, 0, 0.3], ["Ti", "4i", 0.4, 0, 0.1], ["O", "2b", 0, 0.5, 0], ["O", "4f", 0.25, 0.25, 0.5], ["O", "4i", 0.1, 0, 0.4], ["O", "4i", 0.3, 0, 0.2], ["O", "8j", 0.05, 0.25, 0.7], ["O", "8j", 0.15, 0.25, 0.1]]}}, "notes_on_the_results": {"notes": ["Relaxed Ba₃Sr₂Ti₅O₁₅: space group C2/m, 25 atoms in the primitive cell, 13.02 Å³ per atom, 5.44 g/cm³", "Neighbours: Ba1 and Ba2 have 12 O at 2.84 to 2.89 Å [BaO₁₂ cuboctahedron]. Sr has 12 O at 2.80 to 2.85 Å [SrO₁₂ cuboctahedron]. Ti1, Ti2 and Ti3 have 6 O at 1.98 to 2.04 Å [TiO₆ octahedron]. O1 has 2 Ti at 2.04 Å (180° apart) and 4 Ba (2 at 2.84 and 2 at 2.85 Å). O2 and O6 have 2 Ti at 2.00 to 2.02 Å (178 to 180° apart), 2 Ba at 2.85 to 2.89 Å and 2 Sr at 2.80 to 2.85 Å. O3 and O5 have 2 Ti at 2.01 to 2.03 Å (179 to 180° apart), 3 Ba at 2.84 to 2.88 Å and 1 Sr at 2.80 to 2.85 Å. O4 has 2 Ti at 1.98 and 1.99 Å (180° apart), 3 Sr (1 at 2.84 and 2 at 2.85 Å) and 1 Ba at 2.86 Å. The shortest Sr–Ti distance is 3.45 Å, Ba–Ti 3.47 Å and Ti–Ti 3.97 Å.", "Formation energy: −2.906 eV per atom, from bcc Ba (space group Im-3m), fcc Sr (space group Fm-3m, ferromagnetic in RPBE, unlike the real metal), hcp Ti (space group P6_3/mmc) and O₂ molecules.", "Magnetism: no moments survive from a start with parallel spins.", "Band gap (RPBE): 1.78 eV, indirect, from the zone-boundary point k = (1, 0, −0.5) to Γ. The least direct gap is 1.89 eV, at a point near k = (0.1, 0.06, 0.11). Here k is in the reciprocal axes of the conventional cell."]}, "run_times": {"this_calculation": ["The learned potential PET-MAD, first guess at the structure, which DFT may not use (25 atoms): 16 s on 4 vCPUs (AMD EPYC).", "RPBE single point (25 atoms, 36 k-points, spin-polarised): 28 s on 4 vCPUs (Intel Xeon).", "RPBE single point (25 atoms, 144 k-points): 8 s on 16 vCPUs (AMD EPYC).", "RPBE relaxation (25 atoms, 36 k-points, 7 steps): 11 s on 16 vCPUs (AMD EPYC).", "RPBE single point with band energies, 2 runs (25 atoms, 36 k-points): 11 s (bands at 81 k-points) and 12 s (bands at 86 k-points) on 16 vCPUs (AMD EPYC).", "RPBE single point with band energies, 2 runs (25 atoms, 36 k-points): 17 s (bands at 10 k-points) and 23 s (bands at 35 k-points) on 4 vCPUs (Intel Xeon).", "Together these used 17 vCPU-minutes."]}}